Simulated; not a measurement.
{"formula": "La2AgS4", "space_group": "P2_1/c", "property": "band gap", "method": {"name": "HSE06, without phonons or spin–orbit coupling, but for the values that name the coupling", "program": "dft", "known_error": "In our tests on 80 compounds of Cu or Ag, HSE06 missed the measured gap by 0.35 eV on average, and was usually too narrow."}, "notes": ["HSE06's band edges were sought on its k-mesh, at points where the ground state's bands lie at or near their edges, and where its own levels pointed to a narrower gap. So a place that symmetry doesn't fix is usually taken from those bands, and is only rough.", "Coordinates of k are in the reciprocal axes of the conventional cell."], "structure": {"cell": {"a": 8.05, "b": 7.553, "c": 10.99, "beta": 103.01}, "sites": [["Ag", "4e", 0.168, 0.1073, 0.4775], ["La", "4e", 0.0597, 0.637, 0.3394], ["La", "4e", 0.4483, 0.6976, 0.1506], ["S", "4e", 0.075, 0.6988, 0.6001], ["S", "4e", 0.2438, 0.1131, 0.7128], ["S", "4e", 0.3332, 0.6021, 0.8823], ["S", "4e", 0.3935, 0.0427, 0.0314]], "relaxed_in": "r²SCAN", "starting_structure": "a guess, made by putting other elements into another crystal's structure, and relaxing or resizing it with learned potentials"}, "values": {"band_gap_eV": 2.68, "gap_type": "indirect", "valence_top_at": "near k = (0.39, 0.45, 0.08)", "conduction_bottom_at": "near k = (0, 0.33, 0)", "least_direct_gap_eV": 2.81, "least_direct_gap_at": "near k = (0.16, 0.32, 0.15)", "band_gap_with_spin_orbit_eV": 2.68}, "ground_state": {"method": "r²SCAN", "program": "dft", "energy_above_hull_meV_per_atom": 28, "band_gap_eV": 2.11, "magnetic_order": "none"}, "notes_on_the_results": {"notes": ["Spin–orbit coupling doesn't change the gap in r²SCAN on this structure, and so is taken not to change HSE06's."]}, "run_times": {"this_property": ["HSE06 single point with band energies (28 atoms, 18 k-points, bands at 10 k-points): 45 s on 32 vCPUs (AMD EPYC).", "r²SCAN+SOC single point with band energies (28 atoms, 18 k-points, with a search for the band edges over many further k-points): 44 s on 16 vCPUs (AMD EPYC).", "Together these used 36 vCPU-minutes.", "Of these, the runs added for a study of the band edges with spin–orbit coupling (methods run: r²SCAN+SOC) used 12 vCPU-minutes.", "A calculation may also rest on runs that weren't added for it."]}}